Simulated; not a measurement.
{"property": "migration barrier, by several methods", "host": "InP", "host_structure": "zinc-blende", "defect": "interstitial Ar", "charge": 0, "unpaired_electrons": 0, "definition": "The highest point of the lowest path that was found on which the guest can travel without end in at least one direction, counted from the defect's lowest form (a form is a relaxed local minimum), at a fixed charge and spin. As for diffusion in equilibrium, the path needn't pass through that form, though a guest that starts there has to get out of it first. The guest may take a host atom's site while that atom stays beside it (within 3.3 Å for the lowest form, unless the path has a lower one, and about 4.7 Å on the way, or 0.3 Å more in the larger cell). It leaves out the energy to form the defect, and any trapping at others. That path is r²SCAN's, for travel in all three dimensions. Only this charge was tried. It needn't be the stable one at a given Fermi level.", "in_every_method": "The structures are r²SCAN's, in fixed supercells on the host's r²SCAN lattice, and the other methods' values are at those. A method shares the doubts of those that it builds on. There is no zero-point, thermal or spin–orbit term, and the two functionals have no added dispersion term. The values are for supercells with no spin polarisation, and a state with opposite moments on two parts of the defect can be lower.", "check_against_measurements": "The measured barriers were of guests and vacancies, mostly in silicon, all under 2.1 eV, and none of a halogen. RPA+ and CCSD(T) came no nearer than r²SCAN. The search can miss a lower form or path, which no later method would mend, and a measured barrier can include trapping or be along a harder direction.", "methods": [{"method": "r²SCAN", "program": "dft", "how": "Plane-wave PAW DFT, on the host's r²SCAN lattice, with the supercell fixed and all atoms free. Forms were relaxed from many starts and joined by climbing-image elastic bands, in r²SCAN at 420 eV, in 64 sites with 2×2×2 k-points. The search then went on from its low forms and hops in 216 sites with one mean-value k-point. In all it took 65 relaxations and 45 bands in r²SCAN. r²SCAN's barrier is from single points on the deciding structures, at 520 eV with 2×2×2 k-points. Those runs were made earlier, and aren't among the times below.", "known_error": "It missed 20 measured barriers in covalent semiconductors by 0.11 eV on average (at worst 0.75 too low).", "barrier_eV": 1.03}, {"method": "HSE06", "program": "dft", "how": "r²SCAN's value, plus the change from r²SCAN to HSE06 in self-consistent single points, in 64 sites at 520 eV with 2×2×2 k-points.", "known_error": "It missed 20 measured barriers in covalent semiconductors by 0.14 eV on average (at worst 0.76 too low).", "barrier_eV": 1.03}, {"method": "RPA+ on r²SCAN's orbitals", "program": "dft", "how": "r²SCAN's value, plus the change from r²SCAN to exact exchange with random-phase correlation and a local short-range correction, evaluated once on r²SCAN's orbitals. That is for the whole cell of 64 sites at 500 eV, without the cores' correlation, at the one k-point (½, ½, 0).", "known_error": "It missed 19 measured barriers in covalent semiconductors by 0.11 eV on average (at worst 0.78 too low). Another k-point moved its change by up to 0.24 eV in a test with a small gap, and by 0.03 or less in four others.", "barrier_eV": 1.04, "each_run_with_its_scf": ["13.3 minutes on 32 vCPUs, with 20 GiB", "19.6 minutes on 32 vCPUs, with 20 GiB"]}, {"method": "RPA+ on HSE06's orbitals", "program": "dft", "how": "HSE06's value, plus the change from HSE06 to exact exchange with random-phase correlation and a local short-range correction, evaluated once on HSE06's orbitals. That is for the whole cell of 64 sites at 500 eV, without the cores' correlation, at the one k-point (½, ½, 0).", "known_error": "It missed 20 measured barriers in covalent semiconductors by 0.11 eV on average (at worst 0.77 too low). Other k-points moved its change by up to 0.05 eV in five hops in Si and Ge.", "barrier_eV": 1.04, "each_run_with_its_scf": ["22.5 minutes on 32 vCPUs, with 28 GiB", "22.6 minutes on 32 vCPUs, with 27 GiB"]}, {"method": "CCSD(T) embedded in RPA+", "program": "dft", "how": "The value in RPA+ on HSE06's orbitals, plus the change when coupled cluster with singles, doubles and perturbative triples replaces it for a region around the defect, in the same cell and at the same k-point. It keeps about 8 to 11 virtual natural orbitals for each occupied one, with an MP2 correction for more. The rest of the crystal stays in RPA+.", "known_error": "It missed 20 measured barriers in covalent semiconductors by 0.11 eV on average (at worst 0.73 too low). A larger region or more virtual orbitals moved it by up to 0.03 eV in five simple closed-shell hops.", "why_null": "It wasn't run, since a region of whole shells, with all the nearest neighbours of the atoms that change, would have over about 48 occupied orbitals, the limit that was set for these machines' memory.", "barrier_eV": null}], "structures": {"about": "r²SCAN's places in the smaller cell, in Å, of the atoms near the change, at the minimum and then at the saddle, where like atoms are paired by nearness. The saddle needn't lie beside the minimum, so the arrows needn't show a single hop, and an atom's periodic image may be nearer to the guest than the place that is shown.", "unit_cell_ang": [[5.907, 0.0, 0.0], [0.0, 5.907, 0.0], [0.0, 0.0, 5.907]], "supercell_ang": [[0.0, 0.0, 11.814], [11.814, 0.0, 0.0], [0.0, 11.814, 0.0]], "atoms": ["Ar 0.00 0.00 0.00 → 0.67 0.12 -0.12", "P 3.02 0.00 0.00 → 3.53 -0.61 0.61", "In 1.59 1.59 -1.59 → 1.07 2.00 -2.00", "In 4.45 -1.48 -1.48 → 4.43 -1.50 -1.48", "In 4.45 1.48 1.48 → 4.43 1.48 1.50", "P 3.03 3.04 -3.03 → 3.06 3.02 -3.02", "In 1.59 -1.59 1.59 → 1.58 -1.75 1.75", "P 0.00 3.02 0.00 → -0.10 3.12 -0.02", "P 0.00 0.00 -3.02 → -0.10 0.02 -3.11", "In -1.59 -1.59 -1.59 → -1.51 -1.51 -1.49", "In -1.59 1.59 1.59 → -1.51 1.49 1.52", "P 0.00 -3.02 0.00 → 0.00 -2.99 0.05", "P 0.00 0.00 3.02 → 0.00 -0.05 2.99", "P -3.03 0.00 0.00 → -2.95 0.00 0.00"]}, "run_times": ["r²SCAN single point, in the DFT code, 2 runs (65 atoms): 22 s each on 16 vCPUs (AMD EPYC).", "HSE06 single point, in the DFT code, 2 runs (65 atoms): 157 to 158 s each on 16 vCPUs (AMD EPYC).", "RPA+ single point on r²SCAN's orbitals, in the DFT code, 2 runs (65 atoms): 800 to 1,179 s each on 32 vCPUs (AMD EPYC).", "RPA+ single point on HSE06's orbitals, in the DFT code, 2 runs (65 atoms): 1,352 to 1,360 s each on 32 vCPUs (AMD EPYC)."]}